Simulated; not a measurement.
{"formula": "Rb2XeF8", "space_group": "Imm2", "property": "Bader charges", "method": {"name": "r²SCAN, with Bader's analysis of the density", "program": "our DFT code", "known_error": "In our tests on over 100 crystals, our DFT code's and VASP's mean charges of an element differed by 0.01 e in the median, and by about 0.3 e at most, in perchlorates, where our DFT code's match a calculation with all the electrons."}, "notes": ["A Bader charge is not an oxidation state: in a salt it's usually smaller, and in an alloy it also counts how the atoms share the space.", "Our own script averages the atoms' charges, and gives any maximum of the density on a bond between two like atoms of a non-metal or metalloid to those atoms.", "The values leave out spin–orbit coupling.", "The remaining notes are on the crystal's structure and ground state.", "The gap of a halide in r²SCAN is typically 25 to 35% too narrow, by our tests.", "With spin–orbit coupling a gap in r²SCAN is usually too narrow, so it needn't be nearer the real one than the gap without."], "values": {"mean_charges_e": {"Rb": 0.93, "Xe": 3.19, "F": -0.63}, "mean_basin_volumes_Å3": {"Rb": 26.6, "Xe": 10.6, "F": 15.4}}, "structure": {"cell": {"a": 6.086, "b": 12.268, "c": 5.153}, "sites": [["Rb", "4d", 0, 0.3201, 0], ["Xe", "2a", 0, 0, 0.1249], ["F", "4c", 0.2725, 0, 0.3462], ["F", "4d", 0, 0.1434, 0.3381], ["F", "8e", 0.2036, 0.1013, 0.9203]], "relaxed_in": "r²SCAN", "starting_structure": "a guess, made by putting other elements into another crystal's structure, and relaxing or resizing it with learned potentials"}, "ground_state": {"method": "r²SCAN", "program": "our DFT code", "energy_above_hull_meV_per_atom": 0, "magnetic_order": "none"}, "notes_on_the_results": {"notes": ["The basins leave out 3% of the cell, where the density is under 0.001 electrons per bohr³."]}, "run_times": {"this_property": ["Our DFT code, r²SCAN single point with Bader charges (11 atoms, 240 k-points): 37 s on 4 vCPUs (Intel Xeon)."]}}